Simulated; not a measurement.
{"reaction": "Ni(CH2CHCH2)Cp + (CH3)2NNH2 → Ni(CH3N(CH3)NH)Cp + CH3CHCH2", "what": "Protolysis in the gas: the CH3N(CH3)NH of (CH3)2NNH2 takes the place of CH2CHCH2 on Ni, and that leaves with its H.", "abbreviations": {"Cp": "cyclopentadienyl, C5H5", "CH2CHCH2": "allyl"}, "about": "One reaction of two uncharged molecules in the gas. The first is a precursor for atomic layer or chemical vapour deposition, a fragment of one or the product of its earlier exchanges, and the other a co-reactant, etchant, by-product or radical that it may meet. Such reactions run where doses overlap, and are only analogues of those on a surface. The reaction was listed by rule, so the same pair may react faster in another way, and its molecules may never have been made. Each is taken as a monomer, though some, such as BH3 and many of Al's, dimerise. Formulas show which atoms are joined, and no multiple bonds.", "method": {"program": "PySCF 2.15.1, in Gaussian basis sets with density fitting. Elements beyond Kr have scalar-relativistic core potentials, and lighter ones no relativity.", "search": "The learned potential OrbMol-v2 searched each molecule's shapes, conformers and spins. It sought the path from random guesses with the bonds half made, and by drawing the free molecules together, and followed each saddle down on both sides. Isomers of one complex are taken to interconvert freely.", "structures": "The lowest few forms of each molecule and the lowest path's saddles were relaxed in ωB97X-D3(BJ), in def2-TZVP with def2-SVP on C and H. So were that path's intermediates, and the reactants' complex and the deepest one where the potential binds them by over 34 kJ/mol, in one whole spin. That functional also gave the harmonic vibrations (by finite differences), the dipoles, the Mayer bond orders and the Hirshfeld charges, whose free atoms are spherical, spin-restricted Hartree–Fock ones.", "energies": "Single points on those structures in def2-TZVPD, with no counterpoise correction. ωB97M-V is the main method, and each molecule has the spin that is lowest in it. Open shells are unrestricted, and so is a singlet saddle, pair's complex or molecule with a partly filled d shell, where ωB97X-D3(BJ) finds that lower. Those states were tested for stability only in that functional, from which the others start. The d⁰ molecules of Cr, Ru and Os were tested too, unless a doubt says otherwise, but are taken as open shells only where all four functionals prefer that by 8 kJ/mol or more, since exact exchange favours it. Other singlet molecules are restricted and untested. r²SCAN has no exact exchange, and usually puts barriers too low. Spin–orbit coupling is left out, but for the levels of free O, OH and halogen atoms, which are from separate first-order PBE0 runs in our DFT code.", "thermal_terms": "Ideal gases at 1 bar, of rigid rotors with unscaled harmonic vibrations, each in one conformer. The entropy of modes under about 100 cm⁻¹ is damped by Grimme's formula. All the methods share these terms.", "rates": "Transition-state theory from the free reactants over each saddle, with Eckart's tunnelling. That is in series with their meeting, as hard spheres 5 Å across, and with the products' parting, by detailed balance with such a meeting (or for a single product, with its falling apart at kT/h). They're forward rates, in the limit of high pressure, with any complex in a steady state. An error of 10 kJ/mol changes one eightfold at 300 °C. The shared entropies' error can be tenfold too, and isn't in the spread."}, "known_errors": ["Against measurements on small molecules, ωB97M-V missed three of our five marks. Its reaction enthalpies are off by 7 kJ/mol on average (8%) in 27 cases with no transition metal, which passed, and by 20 (24%) in 14 with one, which missed. Its 16 rates of abstraction are off threefold on average, which passed. Its 12 other rates are off twentyfold, and their changes between like cases by 106%, which missed. The worst are its only two of transition metals: Ti(NMe2)4 with NH3 is ten million times too slow, for no known reason, and Fe(CO)4 with H2, which changes spin, 20,000 times too fast. Its 20 activation energies are off by 7 kJ/mol (42%), which missed. In that order CCSD(T), which lacks that Ti case, is off by 6%, 16%, elevenfold, eightfold and 21%. Four more cases have no calculated rate. Nearly all the rates are of silanes and germanes, and none is of Mo, W, Ru, Rh or Ir, nor of an exchange between centres, a silylation, an addition to an oxo or a transfer of O.", "In 47 random cases with a rate, most of them small, a separate search from other random starts gave one over ten times higher in 1 (2%), by 300,000 times, and over ten times lower in 2.", "DFT refines only the potential's lowest saddle for a stage, unless that fails. "], "molecules": {"Ni(CH2CHCH2)Cp": {"spin": "singlet", "reacting_bonds": ["Ni–C 1.94 Å, order 0.55; summed over that group's 3 donor atoms, 1.96"], "charges_e": ["Ni +0.10"], "dipole_D": 0.98, "symmetry_number": 1}, "(CH3)2NNH2": {"spin": "singlet", "reacting_bonds": ["H–N 1.01 Å, order 0.99"], "dipole_D": 1.7, "symmetry_number": 1}, "Ni(CH3N(CH3)NH)Cp": {"spin": "singlet", "other_spins_over_it_kJ_mol": {"triplet": {"ωB97M-V": 19.5, "PW6B95-D3(BJ)": 17.8, "PBE0-D3(BJ)": 14.4, "r²SCAN-D4": 36.4}}, "reacting_bonds": ["Ni–N 1.86 Å, order 0.56; summed over that group's 2 donor atoms, 1.39"], "charges_e": ["Ni +0.09"], "dipole_D": 3.88, "symmetry_number": 1}, "CH3CHCH2": {"spin": "singlet", "reacting_bonds": ["H–C 1.10 Å, order 0.96"], "dipole_D": 0.39, "symmetry_number": 1}}, "reaction_enthalpy_at_298_K_kJ_mol": {"ωB97M-V": 11.0, "PW6B95-D3(BJ)": 11.2, "PBE0-D3(BJ)": 17.6, "r²SCAN-D4": 24.7, "range": "13.7 kJ/mol, 85% of their mean size", "signs": "agree"}, "of_which_zero_point_kJ_mol": -2.7, "reaction_entropy_at_298_K_J_mol_K": 10.3, "ωB97M-V_reaction_free_energy_at_1_bar_kJ_mol": {"100 °C": 7.5, "200 °C": 6.9, "300 °C": 6.4, "400 °C": 6.0}, "paths": [{"whole_spin": "singlet", "tries": 160, "path": "The lowest found. A lower one may exist.", "stages": [{"saddle_between": "the reactants' complex and the products' complex, by descents on the potential, whose saddle is like this one", "imaginary_mode_cm-1": "1484i", "enthalpy_over_the_free_reactants_at_298_K_kJ_mol": {"ωB97M-V": 74.6, "PW6B95-D3(BJ)": 75.9, "PBE0-D3(BJ)": 61.1, "r²SCAN-D4": 52.1, "range": "23.8 kJ/mol, 36% of their mean size", "signs": "agree"}, "of_which_zero_point_kJ_mol": -8.2, "entropy_at_298_K_J_mol_K": -189.4, "parting": ["Ni–C 2.04 Å, order 0.64; summed over that group's 3 donor atoms, 0.98", "H–N 1.38 Å, order 0.34"], "forming": ["Ni–N 1.88 Å, order 0.70; summed over that group's 2 donor atoms, 0.73", "H–C 1.34 Å, order 0.60"], "charge_on_the_first_reactants_atoms_e": -0.02, "structure_Å": "Ni 0.00 0.00 0.00; C -3.10 -0.74 0.08; H -3.43 -1.19 1.03; H -3.84 -0.80 -0.72; C -2.39 0.49 0.21; H -2.49 1.24 -0.59; C -1.45 0.76 1.22; H -1.46 0.13 2.11; H -1.14 1.80 1.37; C 2.02 -0.22 -0.54; H 2.62 -1.10 -0.30; C 1.25 -0.04 -1.75; H 1.15 -0.77 -2.56; C 0.65 1.23 -1.71; H -0.01 1.67 -2.45; C 0.99 1.80 -0.44; H 0.66 2.78 -0.08; C 1.92 0.95 0.23; H 2.39 1.14 1.19; C -1.24 -3.70 1.31; H -2.27 -3.61 0.94; H -1.26 -4.17 2.30; H -0.67 -4.37 0.62; N -0.63 -2.38 1.40; C 0.72 -2.45 1.92; H 1.40 -3.04 1.27; H 1.13 -1.43 2.01; H 0.70 -2.91 2.92; N -0.67 -1.76 0.11; H -1.99 -1.46 -0.11; H -0.22 -2.39 -0.56"}]}], "rates": {"°C": [100, 200, 300, 400], "log10_rate_constant_cm3_per_molecule_and_s": {"ωB97M-V": [-26.1, -24.1, -22.7, -21.6], "PW6B95-D3(BJ)": [-26.3, -24.2, -22.8, -21.7], "PBE0-D3(BJ)": [-24.2, -22.6, -21.4, -20.6], "r²SCAN-D4": [-23.0, -21.6, -20.6, -19.9], "range": [3.3, 2.6, 2.2, 1.8]}, "ωB97M-V_log10_chance_per_collision": [-16.6, -14.6, -13.3, -12.3], "ωB97M-V_limited_at_300_°C_by": "a saddle", "ωB97M-V_tunnelling_factor_at_the_highest_saddle": [5.5, 2.6, 1.9, 1.6]}, "run_times": ["search over shapes, conformers and spins, with the learned potential OrbMol-v2, 4 runs (9 to 22 atoms): 20 to 191 s each on 4 vCPUs (AMD EPYC, Intel Xeon).", "ωB97X-D3(BJ) relaxations and vibrations, and single points in four functionals, in PySCF, 2 runs (19 to 22 atoms): 1,217 to 3,927 s each on 8 vCPUs (AMD EPYC, Intel Xeon).", "ωB97X-D3(BJ) relaxations and vibrations, and single points in four functionals, in PySCF, 2 runs (9 to 12 atoms): 117 to 291 s each on 4 vCPUs (AMD EPYC).", "search for a reaction's path, with the learned potential OrbMol-v2, 2 runs (31 atoms): 1,337 to 2,069 s each on 16 vCPUs (AMD EPYC).", "ωB97X-D3(BJ) saddle search and vibrations, and single points in four functionals, in PySCF (31 atoms): 4,357 s on 16 vCPUs (AMD EPYC)."]}